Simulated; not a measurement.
{"series": "Ordered monolayers: R–C≡CH → RCC* + ½ H₂; bare Cu(100); 3.94 molecules per nm²", "what_changes": "the tail", "about": "These values are gathered from the members' own records, and the series may have further members that aren't given here. A pair of members is compared in the methods that have both. The methods disagree on it if two put it in opposite orders, each by more than any stated margin, and it's otherwise too close to tell if one is within that margin. Signs are counted likewise. A percentage is null where the mean size is within the margin. Agreement between methods doesn't show that they're right.", "quantities": [{"quantity": "the energy of the equation, per molecule, in eV", "methods_and_checks": ["Plane-wave PAW DFT in VASP 6.6.1, at 0 K with no vibrations. rev-vdW-DF2 relaxed the structures, and r²SCAN+rVV10, optB88-vdW and BEEF-vdW are single points on those. These calculations missed our marks against measured monolayers, as their changes of work function are off by 69 to 87%, mostly too negative, and their energies are unchecked. A second, harder search of 55 random layers found a packing over 0.1 eV lower for 3 of them, by up to 0.3 eV (16%). It moved their changes of work function, which depend strongly on the packing, by about 0.14 eV (12%) on average, and by up to 1.6 eV."], "members": [{"member": "R = butyl", "rev-vdW-DF2": -1.33, "r²SCAN+rVV10": -1.69, "optB88-vdW": -1.36, "BEEF-vdW": -0.71}, {"member": "R = phenyl", "rev-vdW-DF2": -1.43, "r²SCAN+rVV10": -1.8, "optB88-vdW": -1.46, "BEEF-vdW": -0.85}, {"member": "R = octyl", "rev-vdW-DF2": -1.68, "r²SCAN+rVV10": -2.05, "optB88-vdW": -1.83, "BEEF-vdW": -0.99}, {"member": "R = dodecyl", "rev-vdW-DF2": -2.03, "r²SCAN+rVV10": -2.4, "optB88-vdW": -2.34, "BEEF-vdW": -1.26}, {"member": "R = octadecyl", "rev-vdW-DF2": -2.58, "r²SCAN+rVV10": -2.92, "optB88-vdW": -3.1, "BEEF-vdW": -1.73}], "agreement": {"margin": 0.1, "all methods": {"on_each_member's_sign": {"agree": 5, "disagree": 0}, "on_each_pair's_order": {"agree": 9, "disagree": 0, "too_close_to_tell": 1}}, "r²SCAN+rVV10 against rev-vdW-DF2": {"on_each_member's_sign": {"agree": 5, "disagree": 0}, "on_each_pair's_order": {"agree": 9, "disagree": 0, "too_close_to_tell": 1}, "mean_difference": -0.362, "mean_absolute_difference_as_percent_of_the_mean_size": 20.0, "mean_absolute_difference_in_changes_between_members_as_percent_of_their_mean_size": 2.3}, "optB88-vdW against rev-vdW-DF2": {"on_each_member's_sign": {"agree": 5, "disagree": 0}, "on_each_pair's_order": {"agree": 9, "disagree": 0, "too_close_to_tell": 1}, "mean_difference": -0.208, "mean_absolute_difference_as_percent_of_the_mean_size": 11.5, "mean_absolute_difference_in_changes_between_members_as_percent_of_their_mean_size": 40.6}, "BEEF-vdW against rev-vdW-DF2": {"on_each_member's_sign": {"agree": 5, "disagree": 0}, "on_each_pair's_order": {"agree": 9, "disagree": 0, "too_close_to_tell": 1}, "mean_difference": 0.702, "mean_absolute_difference_as_percent_of_the_mean_size": 38.8, "mean_absolute_difference_in_changes_between_members_as_percent_of_their_mean_size": 22.3}}}, {"quantity": "the change of work function, in eV", "methods_and_checks": ["Plane-wave PAW DFT in VASP 6.6.1, at 0 K with no vibrations. rev-vdW-DF2 relaxed the structures, and r²SCAN+rVV10, optB88-vdW and BEEF-vdW are single points on those. These calculations missed our marks against measured monolayers, as their changes of work function are off by 69 to 87%, mostly too negative, and their energies are unchecked. A second, harder search of 55 random layers found a packing over 0.1 eV lower for 3 of them, by up to 0.3 eV (16%). It moved their changes of work function, which depend strongly on the packing, by about 0.14 eV (12%) on average, and by up to 1.6 eV."], "members": [{"member": "R = butyl", "rev-vdW-DF2": -1.56, "r²SCAN+rVV10": -1.6, "optB88-vdW": -1.53, "BEEF-vdW": -1.44}, {"member": "R = phenyl", "rev-vdW-DF2": -1.35, "r²SCAN+rVV10": -1.37, "optB88-vdW": -1.32, "BEEF-vdW": -1.22}, {"member": "R = octyl", "rev-vdW-DF2": -1.55, "r²SCAN+rVV10": -1.59, "optB88-vdW": -1.52, "BEEF-vdW": -1.44}, {"member": "R = dodecyl", "rev-vdW-DF2": -1.55, "r²SCAN+rVV10": -1.59, "optB88-vdW": -1.51, "BEEF-vdW": -1.44}, {"member": "R = octadecyl", "rev-vdW-DF2": -1.54, "r²SCAN+rVV10": -1.59, "optB88-vdW": -1.58, "BEEF-vdW": -1.43}], "agreement": {"margin": 0.3, "all methods": {"on_each_member's_sign": {"agree": 5, "disagree": 0}, "on_each_pair's_order": {"agree": 0, "disagree": 0, "too_close_to_tell": 10}}, "r²SCAN+rVV10 against rev-vdW-DF2": {"on_each_member's_sign": {"agree": 5, "disagree": 0}, "on_each_pair's_order": {"agree": 0, "disagree": 0, "too_close_to_tell": 10}, "mean_difference": -0.038, "mean_absolute_difference_as_percent_of_the_mean_size": 2.5, "mean_absolute_difference_in_changes_between_members_as_percent_of_their_mean_size": null}, "optB88-vdW against rev-vdW-DF2": {"on_each_member's_sign": {"agree": 5, "disagree": 0}, "on_each_pair's_order": {"agree": 0, "disagree": 0, "too_close_to_tell": 10}, "mean_difference": 0.018, "mean_absolute_difference_as_percent_of_the_mean_size": 2.3, "mean_absolute_difference_in_changes_between_members_as_percent_of_their_mean_size": null}, "BEEF-vdW against rev-vdW-DF2": {"on_each_member's_sign": {"agree": 5, "disagree": 0}, "on_each_pair's_order": {"agree": 0, "disagree": 0, "too_close_to_tell": 10}, "mean_difference": 0.116, "mean_absolute_difference_as_percent_of_the_mean_size": 7.7, "mean_absolute_difference_in_changes_between_members_as_percent_of_their_mean_size": null}}}]}